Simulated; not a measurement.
{"material": "amorphous La₃₇Si₃₄Al₁₉Ta₁₀ oxide", "family": "silicate, aluminate and oxynitride glasses", "design": {"Al": 19, "Mg": 0, "Sr": 0, "La": 37, "Y": 0, "Sc": 0, "Ta": 10, "Ti": 0, "nitrogen": 0}, "nominal_atomic_percent": {"La": 13.36, "Si": 12.27, "Al": 6.86, "Ta": 3.61, "O": 63.9}, "method": "One small cell of this glass, which a learned potential quenched from the melt. r²SCAN in the DFT code relaxed the atoms without spin, in a cell whose volume the potential had set, and HSE06 was run on the result. A gap lies between a cell's highest filled and lowest empty levels at Γ, so tail and defect states count. The formation energy is from the elements' crystals and O₂ and N₂ molecules, with no correction. The quench is many orders of magnitude faster than any real melt's, and the glass has no hydrogen or pores, so a deposited film may be denser or lighter. This composition may crystallise or unmix when it is really melted.", "check_against_measurements": "None of these values has been checked against measurements.", "atoms_in_the_cell": {"Al": 5, "La": 10, "O": 50, "Si": 10, "Ta": 3}, "shows_crystalline_order": false, "formation_energy_ev_per_atom": -3.271, "r2scan_gap_ev": 4.429, "hse06_gap_ev": 5.579, "relaxation": {"converged": true, "steps": 9, "energy_change_ev": -0.185, "largest_force_left_ev_per_angstrom": 0.051}, "structure_from_the_learned_potential": {"cubic_cell_side_angstrom": 10.38, "positions_angstrom": {"Al": [[2.421, 5.431, 2.976], [5.134, 7.033, 3.294], [0.857, 3.688, 1.076], [2.362, 9.922, 8.917], [6.206, 4.898, 7.311]], "La": [[1.722, 0.672, 2.045], [3.747, 2.608, 9.496], [0.75, 7.846, 6.201], [0.213, 6.821, 0.06], [0.161, 2.427, 8.039], [7.353, 7.985, 5.795], [4.337, 10.135, 5.195], [5.685, 3.711, 3.364], [7.109, 1.12, 7.576], [8.274, 8.957, 1.917]], "O": [[1.067, 8.651, 1.912], [1.889, 4.075, 3.921], [2.18, 4.155, 8.611], [2.106, 5.498, 6.242], [6.074, 6.656, 7.345], [8.985, 1.352, 5.946], [7.599, 4.575, 6.231], [3.65, 6.346, 8.267], [10.056, 3.877, 10.179], [6.722, 0.271, 5.216], [5.285, 2.596, 1.401], [8.818, 9.507, 4.282], [10.236, 2.849, 2.27], [9.173, 8.687, 7.337], [4.547, 1.6, 7.114], [6.746, 6.099, 3.554], [4.413, 2.247, 4.608], [3.523, 7.92, 2.412], [4.851, 4.142, 6.438], [2.054, 1.208, 8.599], [2.389, 2.912, 6.171], [1.661, 6.788, 3.843], [1.576, 5.253, 1.443], [8.987, 8.617, 10.094], [10.338, 4.03, 5.882], [2.144, 2.531, 0.819], [7.882, 2.19, 0.877], [9.344, 6.477, 5.596], [5.969, 9.245, 7.372], [2.035, 9.292, 4.355], [7.505, 4.653, 1.483], [9.709, 0.449, 1.662], [6.253, 4.4, 9.017], [9.178, 0.542, 8.731], [8.337, 3.043, 8.441], [5.146, 8.01, 4.772], [3.27, 9.012, 7.643], [5.966, 8.068, 2.087], [5.922, 1.474, 9.546], [1.012, 6.535, 8.219], [5.061, 8.292, 9.977], [8.614, 5.932, 9.434], [8.082, 1.601, 3.387], [4.197, 5.489, 3.088], [3.975, 0.077, 2.673], [0.816, 9.105, 8.915], [8.729, 4.593, 3.836], [3.174, 10.003, 0.147], [6.295, 0.064, 1.27], [9.015, 6.737, 2.11]], "Si": [[4.059, 2.763, 6.109], [8.257, 0.607, 4.726], [8.072, 5.591, 2.699], [2.28, 5.586, 7.912], [8.964, 4.906, 5.436], [6.337, 1.592, 0.704], [9.569, 9.371, 8.779], [1.566, 4.145, 5.468], [2.026, 8.193, 3.13], [9.023, 1.84, 2.051]], "Ta": [[8.039, 4.286, 9.873], [4.644, 9.285, 1.324], [4.83, 7.927, 8.188]]}}, "structure_relaxed_by_dft": {"cubic_cell_side_angstrom": 10.38, "positions_angstrom": {"Al": [[2.433, 5.449, 2.998], [5.131, 7.03, 3.28], [0.853, 3.717, 1.113], [2.394, 9.91, 8.916], [6.205, 4.893, 7.279]], "La": [[1.671, 0.677, 2.046], [3.796, 2.621, 9.515], [0.77, 7.815, 6.249], [0.152, 6.716, 0.053], [0.215, 2.448, 8.083], [7.36, 7.976, 5.778], [4.341, 10.123, 5.257], [5.723, 3.678, 3.411], [7.146, 1.168, 7.59], [8.26, 8.928, 1.872]], "O": [[1.056, 8.66, 1.943], [1.869, 4.088, 3.926], [2.207, 4.128, 8.608], [2.113, 5.482, 6.248], [6.117, 6.646, 7.348], [8.998, 1.31, 5.935], [7.604, 4.524, 6.2], [3.671, 6.342, 8.257], [10.027, 4.103, 10.279], [6.676, 0.388, 5.251], [5.301, 2.574, 1.419], [8.684, 9.525, 4.221], [10.235, 2.818, 2.266], [9.187, 8.709, 7.305], [4.548, 1.673, 7.156], [6.764, 6.131, 3.575], [4.365, 2.243, 4.609], [3.519, 7.91, 2.423], [4.865, 4.168, 6.346], [2.101, 1.2, 8.602], [2.374, 2.906, 6.18], [1.678, 6.805, 3.864], [1.609, 5.269, 1.459], [9.03, 8.6, 10.057], [10.336, 4.01, 5.88], [2.091, 2.527, 0.781], [7.887, 2.178, 0.863], [9.346, 6.455, 5.588], [5.946, 9.249, 7.313], [2.067, 9.307, 4.362], [7.469, 4.666, 1.484], [9.671, 0.43, 1.691], [6.221, 4.298, 8.956], [9.239, 0.548, 8.74], [8.424, 3.064, 8.487], [5.157, 8.032, 4.749], [3.286, 8.994, 7.636], [5.944, 8.048, 2.046], [5.917, 1.427, 9.569], [1.033, 6.494, 8.245], [5.089, 8.326, 9.929], [8.453, 5.95, 9.373], [8.052, 1.66, 3.399], [4.213, 5.47, 3.124], [3.983, 0.072, 2.674], [0.852, 9.09, 8.83], [8.727, 4.587, 3.816], [3.152, 9.967, 0.177], [6.31, 0.049, 1.305], [9.033, 6.711, 2.101]], "Si": [[4.054, 2.785, 6.105], [8.205, 0.629, 4.719], [8.056, 5.597, 2.693], [2.31, 5.563, 7.918], [8.971, 4.888, 5.413], [6.347, 1.568, 0.719], [9.612, 9.368, 8.752], [1.56, 4.14, 5.47], [2.028, 8.207, 3.145], [8.993, 1.835, 2.061]], "Ta": [[7.984, 4.309, 9.876], [4.626, 9.297, 1.36], [4.863, 7.927, 8.172]]}}, "run_times": ["a learned potential's quench at 7 K/ps in LAMMPS, 4 melts to a run, 4 runs (399 to 402 atoms): 2,248 to 4,025 s each on 4 vCPUs (AMD EPYC).", "a learned potential's quench of 6 small cells in LAMMPS (83 atoms): 232 s on 4 vCPUs (AMD EPYC).", "r²SCAN relaxation, 6 runs (78 to 83 atoms): 27 to 136 s each on 16 vCPUs (AMD EPYC, Intel Xeon).", "r²SCAN single point, 6 runs (78 to 83 atoms): 7 to 18 s each on 16 vCPUs (AMD EPYC, Intel Xeon).", "HSE06 single point, 6 runs (78 to 83 atoms): 13 to 80 s each on 16 vCPUs (AMD EPYC, Intel Xeon)."]}